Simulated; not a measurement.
{"formula": "BaCm2Si3O10", "space_group": "P2_1/m", "property": "Bader charges", "method": {"name": "r²SCAN, with Bader's analysis of the density", "program": "our DFT code", "known_error": "In our tests on over 100 crystals, our DFT code's and VASP's mean charges of an element differed by 0.01 e in the median, and by about 0.3 e at most, in perchlorates, where our DFT code's match a calculation with all the electrons."}, "notes": ["Sites are numbered by element in the order of the structure's list, and are given only where an element's atoms differ by 0.05 e or more.", "A Bader charge is not an oxidation state: in a salt it's usually smaller, and in an alloy it also counts how the atoms share the space.", "Our own script averages the atoms' charges, and gives any maximum of the density on a bond between two like atoms of a non-metal or metalloid to those atoms.", "The values leave out spin–orbit coupling.", "The remaining notes are on the crystal's structure and ground state.", "Nearly all the compounds of Cm from which the hull is built are copies of like elements' compounds, so a missing competing phase is likelier than usual.", "The gap in r²SCAN is typically 20 to 30% too narrow, by our tests.", "With spin–orbit coupling a gap in r²SCAN is usually too narrow, so it needn't be nearer the real one than the gap without.", "r²SCAN can choose the wrong magnetic order, or give one to a crystal that really has none."], "structure": {"cell": {"a": 5.489, "b": 12.302, "c": 7.031, "beta": 106.37}, "sites": [["Ba", "2e", 0.2325, 0.25, 0.4845], ["Cm", "4f", 0.1651, 0.5955, 0.1913], ["Si", "2e", 0.4111, 0.25, 0.0098], ["Si", "4f", 0.304, 0.5669, 0.7162], ["O", "2e", 0.1227, 0.25, 0.8665], ["O", "2e", 0.6125, 0.25, 0.8811], ["O", "4f", 0.0998, 0.5588, 0.8458], ["O", "4f", 0.1744, 0.6298, 0.5117], ["O", "4f", 0.4155, 0.0509, 0.6859], ["O", "4f", 0.4492, 0.1428, 0.1561]], "relaxed_in": "r²SCAN", "starting_structure": "a guess, made by putting other elements into another crystal's structure, with its cell estimated from like compounds, by learned potentials and a fit to DFT's volumes"}, "values": {"mean_charges_e": {"Ba": 1.67, "Cm": 2.2, "Si": 3.31, "O": -1.6}, "charges_of_unlike_sites_e": {"O1": -1.57, "O2": -1.57, "O3": -1.57, "O4": -1.58, "O5": -1.58, "O6": -1.7}, "mean_basin_volumes_Å3": {"Ba": 25.5, "Cm": 17.6, "Si": 2.8, "O": 15.9}}, "ground_state": {"method": "r²SCAN", "program": "our DFT code", "energy_above_hull_meV_per_atom": 14, "magnetic_order": "antiferromagnetic"}, "run_times": {"this_property": ["Our DFT code, r²SCAN single point with Bader charges (32 atoms, 80 k-points, spin-polarised): 3.4 min on 16 vCPUs (Intel Xeon)."]}}